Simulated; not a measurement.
{"formula": "InSbF4", "space_group": "P2_1/c", "property": "effective masses", "method": {"name": "r²SCAN+rVV10 without spin–orbit coupling or phonons, as the bare bands' conductivity masses, averaged over each edge's carriers at 300 K", "program": "The DFT code and BoltzTraP2 26.3.1", "known_error": "We have no test on bands as narrow as its holes', whose masses depend strongly on the functional, and whose real carriers often hop as small polarons, while in our tests the electrons' masses of 12 semiconductors were 8% off HSE06's."}, "notes": ["The layers lie in the ab plane.", "A carrier's mass is the harmonic mean over directions.", "The distance to the next band is the least at one k-point, among the states within 0.1 eV of the edge.", "Spin–orbit coupling on its heavy atoms can change the masses markedly.", "Coordinates of k are in the reciprocal axes of the conventional cell.", "The remaining notes are on the crystal's structure and ground state.", "The gap of a halide in r²SCAN+rVV10 is typically 25 to 35% too narrow, by our tests."], "values": {"electron_mass_mₑ": 1.0, "electron_masses_by_direction_mₑ": {"along b": 0.84, "at 7° from a": 0.91, "at 7° from the normal to the ab plane": 1.7}, "electron_mass_within_layers_mₑ": 0.87, "electron_density_of_states_mass_mₑ": 1.6, "effective_density_of_conduction_states_at_300_K_per_cm3": 5.2e+19, "conduction_bottom_at": "near k = (0.31, 0, 0.42)", "distance_to_the_next_conduction_band_eV": 0.12, "hole_mass_mₑ": 3.8, "hole_masses_by_direction_mₑ": {"along b": 2.1, "at 10° from the normal to the ab plane": 4.7, "at 10° from a": 11}, "hole_mass_within_layers_mₑ": 3.5, "hole_density_of_states_mass_mₑ": 3.6, "effective_density_of_valence_states_at_300_K_per_cm3": 1.7e+20, "valence_top_at": "zone-boundary point k = (0.5, 0, 0)", "distance_to_the_next_valence_band_eV": 0.03}, "structure": {"cell": {"a": 7.058, "b": 6.938, "c": 8.638, "beta": 97.13}, "sites": [["In", "4e", 0.1183, 0.19, 0.4168], ["Sb", "4e", 0.3941, 0.6783, 0.3119], ["F", "4e", 0.113, 0.6173, 0.3154], ["F", "4e", 0.285, 0.5589, 0.7619], ["F", "4e", 0.3375, 0.6277, 0.0886], ["F", "4e", 0.3691, 0.1673, 0.7876]], "relaxed_in": "r²SCAN+rVV10", "starting_structure": "a guess, made by putting other elements into another crystal's structure, and relaxing or resizing it with learned potentials"}, "ground_state": {"method": "r²SCAN+rVV10", "program": "dft", "energy_above_hull_meV_per_atom": 171, "magnetic_order": "none"}, "run_times": {"this_property": ["r²SCAN+rVV10 single point with band energies, 6 runs (24 atoms, 24 k-points): from 10 s (bands at 40 k-points) to 39 s (bands at 320 k-points) on 16 vCPUs, summing to 2.5 min.", "BoltzTraP2, band interpolation and Boltzmann transport (24 atoms, 5 bands, 605 irreducible k-points): 12 s on 4 vCPUs (Intel Xeon).", "Together these used 40 vCPU-minutes."]}}